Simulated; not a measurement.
{"reaction": "Ir(EtCp)(CO) + SiH4 → IrH(EtCp)(SiH3)(CO)", "what": "Oxidative addition in the gas: the metal inserts into the Si–H bond of SiH4.", "abbreviations": {"EtCp": "ethylcyclopentadienyl, C7H9"}, "about": "One reaction of two uncharged molecules in the gas. The first is a precursor for atomic layer or chemical vapour deposition, a fragment of one or the product of its earlier exchanges, and the other a co-reactant, etchant, by-product or radical that it may meet. Such reactions run where doses overlap, and are only analogues of those on a surface. The reaction was listed by rule, so the same pair may react faster in another way, and its molecules may never have been made. Each is taken as a monomer, though some, such as BH3 and many of Al's, dimerise. Formulas show which atoms are joined, and no multiple bonds.", "method": {"program": "PySCF 2.15.1, in Gaussian basis sets with density fitting. Elements beyond Kr have scalar-relativistic core potentials, and lighter ones no relativity.", "search": "The learned potential OrbMol-v2 searched each molecule's shapes, conformers and spins. It sought the path from random guesses with the bonds half made, and by drawing the free molecules together, and followed each saddle down on both sides. Isomers of one complex are taken to interconvert freely.", "structures": "The lowest few forms of each molecule and the lowest path's saddles were relaxed in ωB97X-D3(BJ), in def2-TZVP with def2-SVP on C and H. So were that path's intermediates, and the reactants' complex and the deepest one where the potential binds them by over 34 kJ/mol, in one whole spin. That functional also gave the harmonic vibrations (by finite differences), the dipoles, the Mayer bond orders and the Hirshfeld charges, whose free atoms are spherical, spin-restricted Hartree–Fock ones.", "energies": "Single points on those structures in def2-TZVPD, with no counterpoise correction. ωB97M-V is the main method, and each molecule has the spin that is lowest in it. Open shells are unrestricted, and so is a singlet saddle, pair's complex or molecule with a partly filled d shell, where ωB97X-D3(BJ) finds that lower. Those states were tested for stability only in that functional, from which the others start. The d⁰ molecules of Cr, Ru and Os were tested too, unless a doubt says otherwise, but are taken as open shells only where all four functionals prefer that by 8 kJ/mol or more, since exact exchange favours it. Other singlet molecules are restricted and untested. r²SCAN has no exact exchange, and usually puts barriers too low. Spin–orbit coupling is left out, but for the levels of free O, OH and halogen atoms, which are from separate first-order PBE0 runs in our DFT code.", "thermal_terms": "Ideal gases at 1 bar, of rigid rotors with unscaled harmonic vibrations, each in one conformer. The entropy of modes under about 100 cm⁻¹ is damped by Grimme's formula. All the methods share these terms.", "rates": "Transition-state theory from the free reactants over each saddle, with Eckart's tunnelling. That is in series with their meeting, as hard spheres 5 Å across, and with the products' parting, by detailed balance with such a meeting (or for a single product, with its falling apart at kT/h). They're forward rates, in the limit of high pressure, with any complex in a steady state. An error of 10 kJ/mol changes one eightfold at 300 °C. The shared entropies' error can be tenfold too, and isn't in the spread."}, "known_errors": ["Against measurements on small molecules, ωB97M-V missed three of our five marks. Its reaction enthalpies are off by 7 kJ/mol on average (8%) in 27 cases with no transition metal, which passed, and by 20 (24%) in 14 with one, which missed. Its 16 rates of abstraction are off threefold on average, which passed. Its 12 other rates are off twentyfold, and their changes between like cases by 106%, which missed. The worst are its only two of transition metals: Ti(NMe2)4 with NH3 is ten million times too slow, for no known reason, and Fe(CO)4 with H2, which changes spin, 20,000 times too fast. Its 20 activation energies are off by 7 kJ/mol (42%), which missed. In that order CCSD(T), which lacks that Ti case, is off by 6%, 16%, elevenfold, eightfold and 21%. Four more cases have no calculated rate. Nearly all the rates are of silanes and germanes, and none is of Mo, W, Ru, Rh or Ir, nor of an exchange between centres, a silylation, an addition to an oxo or a transfer of O.", "In 47 random cases with a rate, most of them small, a separate search from other random starts gave one over ten times higher in 1 (2%), by 300,000 times, and over ten times lower in 2.", "DFT refines only the potential's lowest saddle for a stage, unless that fails. "], "molecules": {"Ir(EtCp)(CO)": {"spin": "triplet", "other_spins_over_it_kJ_mol": {"singlet, as one determinant that mixes spins (⟨S²⟩ is 0.46 in ωB97M-V), so the pure spin's gap can be twice this": {"ωB97M-V": 6.8, "PW6B95-D3(BJ)": 3.1, "PBE0-D3(BJ)": 6.2, "r²SCAN-D4": 9.1}}, "charges_e": ["Ir +0.02"], "dipole_D": 3.22, "symmetry_number": 1}, "SiH4": {"spin": "singlet", "reacting_bonds": ["Si–H 1.48 Å, order 0.96"], "charges_e": ["Si +0.29"], "dipole_D": 0.0, "symmetry_number": 12}, "IrH(EtCp)(SiH3)(CO)": {"spin": "singlet", "reacting_bonds": ["Ir–Si 2.34 Å, order 0.94", "Ir–H 1.59 Å, order 0.83"], "charges_e": ["Ir +0.05"], "dipole_D": 4.26, "symmetry_number": 1}}, "the_parted_bond_in_the_product": "Si–H 2.49 Å, order 0.09", "reaction_enthalpy_at_298_K_kJ_mol": {"ωB97M-V": -295.7, "PW6B95-D3(BJ)": -286.8, "PBE0-D3(BJ)": -296.8, "r²SCAN-D4": -286.7, "range": "10.1 kJ/mol, 3% of their mean size", "signs": "agree"}, "of_which_zero_point_kJ_mol": 12.5, "reaction_entropy_at_298_K_J_mol_K": -169.8, "ωB97M-V_reaction_free_energy_at_1_bar_kJ_mol": {"100 °C": -232.2, "200 °C": -215.3, "300 °C": -198.5, "400 °C": -181.9}, "paths": [{"whole_spin": "singlet", "tries": 76, "path": "The lowest found. A lower one may exist.", "stages": [{"no_barrier": "On the potential the free reactants can fall together into the product with no barrier. ωB97X-D3(BJ) single points at 24 places on that approach, from +15 to -333 kJ/mol over those molecules in their lowest spins, show none over 4 kJ/mol, though one between two of them wouldn't show, and that functional and basis tend to bind more than ωB97M-V does."}]}, {"whole_spin": "triplet", "tries": 160, "path": "The lowest found. A lower one may exist.", "stages": [{"saddle_between": "the reactants' complex and the product, by descents in DFT", "imaginary_mode_cm-1": "140i", "enthalpy_over_the_free_reactants_at_298_K_kJ_mol": {"ωB97M-V": 6.9, "PW6B95-D3(BJ)": 3.3, "PBE0-D3(BJ)": -2.4, "r²SCAN-D4": -2.5, "range": "9.4 kJ/mol, of values near zero", "signs": "differ"}, "of_which_zero_point_kJ_mol": 0.6, "entropy_at_298_K_J_mol_K": -143.6, "parting": ["Si–H 1.57 Å, order 0.73"], "forming": ["Ir–Si 2.69 Å, order 0.39", "Ir–H 1.87 Å, order 0.23"], "charge_on_the_first_reactants_atoms_e": 0.05, "spin_on_them": 1.8, "structure_Å": "Ir 0.00 0.00 0.00; C -0.79 -1.14 -3.51; H -1.40 -0.40 -2.98; H -1.10 -2.14 -3.16; H -1.02 -1.09 -4.59; C 0.70 -0.89 -3.25; H 1.30 -1.60 -3.85; H 0.97 0.11 -3.60; C 1.10 -1.03 -1.81; C 0.85 -2.15 -0.95; H 0.19 -2.99 -1.18; C 1.45 -1.90 0.30; H 1.39 -2.54 1.18; C 2.18 -0.66 0.21; H 2.82 -0.24 0.99; C 2.00 -0.16 -1.11; H 2.45 0.75 -1.52; C -1.86 -0.20 -0.04; O -3.00 -0.34 -0.12; Si -0.37 2.44 -1.07; H -1.84 2.52 -0.99; H 0.33 1.83 0.21; H 0.14 3.84 -0.92; H 0.09 1.99 -2.41"}]}], "rates": {"whole_spin": "singlet", "no_saddle": "The methods enter only by the reaction's free energy, so their agreement says nothing of the rate's error.", "°C": [100, 200, 300, 400], "log10_rate_constant_cm3_per_molecule_and_s": {"hard spheres": [-9.4, -9.3, -9.3, -9.3]}, "ωB97M-V_log10_chance_per_collision": [0.0, 0.0, 0.0, 0.0], "ωB97M-V_limited_at_300_°C_by": "the reactants' meeting, so this is only a ceiling, and the need to line up can make the real rate far lower"}, "doubts": ["A single product has to lose its energy in collisions, so at a reactor's low pressure the rate can be far lower, or the product may fall apart in another way.", "An open 5d shell has strong spin–orbit coupling, which is left out, and can move these energies by tens of kJ/mol.", "Some of these results are doubtful; see the notes after them."], "notes_on_the_results": {"doubts": ["The rate is the singlet path's, which the reactants in their lowest spins can reach only by a change of spin. That crossing wasn't calculated, and can make it far slower.", "The triplet path, which the reactants enter with no crossing, gives a log10 rate constant of -14.3 at 300 °C in ωB97M-V, which is what would remain if they never crossed on the way in."]}, "run_times": ["search over shapes, conformers and spins, with the learned potential OrbMol-v2, 3 runs (5 to 24 atoms): 13 to 243 s each on 4 vCPUs (AMD EPYC, Intel Xeon).", "ωB97X-D3(BJ) relaxations and vibrations, and single points in four functionals, in PySCF (19 atoms): 2,675 s on 16 vCPUs (AMD EPYC).", "ωB97X-D3(BJ) relaxations and vibrations, and single points in four functionals, in PySCF (5 atoms): 24 s on 4 vCPUs (AMD EPYC).", "ωB97X-D3(BJ) relaxations and vibrations, and single points in four functionals, in PySCF (24 atoms): 5,706 s on 8 vCPUs (AMD EPYC).", "search for a reaction's path, with the learned potential OrbMol-v2, 3 runs (24 atoms): 736 to 1,559 s each on 16 vCPUs (AMD EPYC, Intel Xeon).", "ωB97X-D3(BJ) single points along a path, in PySCF (24 atoms): 1,894 s on 8 vCPUs (Intel Xeon).", "ωB97X-D3(BJ) saddle search and vibrations, and single points in four functionals, in PySCF (24 atoms): 10,769 s on 8 vCPUs (AMD EPYC)."]}